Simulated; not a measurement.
{"series": "Competing phases: perovskite BaTiO₃ with 1 K for Ba and 1 M for Ti in 8 formula units, with its cations in a quasi-random order, stress-free", "what_changes": "M", "about": "These values are gathered from the members' own records, and the series may have further members that aren't given here. A pair of members is compared in the methods that have both. The methods disagree on it if two put it in opposite orders, each by more than any stated margin, and it's otherwise too close to tell if one is within that margin. Signs are counted likewise. A percentage is null where the mean size is within the margin. Agreement between methods doesn't show that they're right.", "quantities": [{"quantity": "its energy over the compounds into which it could split, in meV per formula unit", "methods_and_checks": ["DFT in VASP at 0 K, in small ordered cells, from structures that the learned potential PET-MAD proposed. Each functional has its own relaxations, but for HSE06, which is on the r²SCAN+rVV10 structures. For such cells it has no check against measurements. A doped cell is one arrangement in one shape of cell, either of which can decide the sign of a change."], "members": [{"member": "Nb", "r²SCAN+rVV10": 23.0, "PBEsol": 18.7, "LDA": 22.0, "HSE06": 21.1}, {"member": "Ta", "r²SCAN+rVV10": 27.7, "PBEsol": 23.5, "LDA": 29.0, "HSE06": 23.2}], "agreement": {"margin": 1.5, "all methods": {"on_each_member's_sign": {"agree": 2, "disagree": 0}, "on_each_pair's_order": {"agree": 1, "disagree": 0}}, "PBEsol against r²SCAN+rVV10": {"on_each_member's_sign": {"agree": 2, "disagree": 0}, "on_each_pair's_order": {"agree": 1, "disagree": 0}, "mean_difference": -4.25, "mean_absolute_difference_as_percent_of_the_mean_size": 16.8, "mean_absolute_difference_in_changes_between_members_as_percent_of_their_mean_size": 2.1}, "LDA against r²SCAN+rVV10": {"on_each_member's_sign": {"agree": 2, "disagree": 0}, "on_each_pair's_order": {"agree": 1, "disagree": 0}, "mean_difference": 0.15, "mean_absolute_difference_as_percent_of_the_mean_size": 4.5, "mean_absolute_difference_in_changes_between_members_as_percent_of_their_mean_size": 48.9}, "HSE06 against r²SCAN+rVV10": {"on_each_member's_sign": {"agree": 2, "disagree": 0}, "on_each_pair's_order": {"agree": 1, "disagree": 0}, "mean_difference": -3.2, "mean_absolute_difference_as_percent_of_the_mean_size": 12.6, "mean_absolute_difference_in_changes_between_members_as_percent_of_their_mean_size": 55.3}}}]}